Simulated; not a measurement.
{"series": "Local modes of B_Mg–H_i in rock-salt MgO, by charge", "what_changes": "the charge", "about": "These values are gathered from the members' own records, and the series may have further members that aren't given here. A pair of members is compared in the methods that have both. The methods disagree on it if two put it in opposite orders, each by more than any stated margin, and it's otherwise too close to tell if one is within that margin. Signs are counted likewise. A percentage is null where the mean size is within the margin. Agreement between methods doesn't show that they're right.", "quantities": [{"quantity": "the harmonic wavenumber of the highest local vibrational mode of the defect's light atoms and their neighbours, in cm⁻¹", "methods_and_checks": ["Plane-wave PAW DFT in VASP, by finite displacements, in cells of 64 to 224 sites. Each method relaxes the defect itself, on one fixed lattice. A mode counts as local only outside the host's phonon bands, so a defect with none may still vibrate faster than one whose mode lies in a gap between them. Another method's value is for the mode that is highest in r²SCAN, though it may not be that method's own highest. It's r²SCAN's value times their ratio, which may be from a smaller cell or fewer k-points. A small v is a vacancy. For modes of H, r²SCAN passed a check against 43 measured lines, mostly stretches, in Si, Ge, III–V and II–VI compounds and oxides. Taking the anharmonic fundamental where one is given, it was 3.3% off on average and 12% at worst, and its changes between defects in one host were 15% off, with the right sign in all 61 that were over 3%. Ten of those stretches have only a harmonic value, which was 5% too high on average. With the same anharmonic shifts, HSE06 was about 4% off (mostly too high), PBEsol 6% (mostly too low) and RPBE 3%."], "members": [{"member": "0", "note": "In r²SCAN it lies 334% above the host's phonon bands. The light atom with the largest share is H (92%), which is nearest to B at 1.14 Å.", "r²SCAN": 3052.0, "HSE06": 3033.0, "PBEsol": 2916.0, "RPBE": 3005.0}, {"member": "+2", "note": "In r²SCAN it lies 405% above the host's phonon bands. The light atom with the largest share is H (94%), which is nearest to O at 0.97 Å.", "r²SCAN": 3552.0, "HSE06": 3638.0, "PBEsol": 3330.0, "RPBE": 3425.0}], "agreement": {"margin": 10.0, "all methods": {"on_each_member's_sign": {"agree": 2, "disagree": 0}, "on_each_pair's_order": {"agree": 1, "disagree": 0}}, "HSE06 against r²SCAN": {"on_each_member's_sign": {"agree": 2, "disagree": 0}, "on_each_pair's_order": {"agree": 1, "disagree": 0}, "mean_difference": 33.5, "mean_absolute_difference_as_percent_of_the_mean_size": 1.6, "mean_absolute_difference_in_changes_between_members_as_percent_of_their_mean_size": 21.0}, "PBEsol against r²SCAN": {"on_each_member's_sign": {"agree": 2, "disagree": 0}, "on_each_pair's_order": {"agree": 1, "disagree": 0}, "mean_difference": -179.0, "mean_absolute_difference_as_percent_of_the_mean_size": 5.4, "mean_absolute_difference_in_changes_between_members_as_percent_of_their_mean_size": 17.2}, "RPBE against r²SCAN": {"on_each_member's_sign": {"agree": 2, "disagree": 0}, "on_each_pair's_order": {"agree": 1, "disagree": 0}, "mean_difference": -87.0, "mean_absolute_difference_as_percent_of_the_mean_size": 2.6, "mean_absolute_difference_in_changes_between_members_as_percent_of_their_mean_size": 16.0}}}]}